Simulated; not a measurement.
{"formula": "RaAl2Si2O8", "space_group": "P-3", "property": "orbital make-up of the electronic states", "method": {"name": "r²SCAN, with Löwdin's projections of the states", "program": "our DFT code", "known_error": "In our tests on 61 crystals, our DFT code and VASP agreed within 0.05 eV on a centre and 1 point on a share nine times in ten, but another choice of orbitals often changes a share by 10 to 60% of itself, and typically moves a centre by 0.1 eV, or by 0.3 for an early metal's d and 0.7 for a metal's p."}, "notes": ["Our DFT code projects the states on free atoms' orbitals, made orthogonal by Löwdin's method, and our own script averages over energy, so counts and shares are approximate.", "A shell's centre is the mean energy of the middle 80% of its filled states, over all its element's atoms, and its marks are the means around their 10% and 90% points. Its count includes its share of the bonds, so a formally empty shell has one too.", "What a shell has below the lowest energy that is counted, as in the 2s bands of N, O and F, is left out, so its count can be short.", "Energies are from the valence-band top, and states are counted down to −12 eV. A shell may have gaps between its marks, so its centre is a mean and needn't be a level. Weight in a distant band can pull a mark far out, and the centre too.", "The shares of the highest filled and the lowest empty state are means over any states that are degenerate with them. Those within 0.3 eV can differ, since a flatter band nearby can outweigh that state.", "The empty d shell of Ra is projected on for the shares, and not for the counts.", "The d shell of Ra is wide enough to take in part of the neighbours' states, so its weight in the filled states can be too high.", "The values leave out spin–orbit coupling.", "The remaining notes are on the crystal's structure and ground state.", "Nearly all the compounds of Ra from which the hull is built are copies of like elements' compounds, so a missing competing phase is likelier than usual.", "The gap in r²SCAN is typically 20 to 30% too narrow, by our tests."], "caution": "Some of these results are doubtful; see the notes after them.", "structure": {"cell": {"a": 5.35, "c": 7.894}, "sites": [["Ra", "1a", 0, 0, 0], ["Al", "2d", "1/3", "2/3", 0.297], ["Si", "2d", "1/3", "2/3", 0.7141], ["O", "2d", "1/3", "2/3", 0.5128], ["O", "6g", 0.0108, 0.4579, 0.7908]], "relaxed_in": "r²SCAN", "starting_structure": "a guess, made by putting other elements into another crystal's structure, with its cell estimated from like compounds, by learned potentials and a fit to DFT's volumes"}, "values": {"filled_shells": {"Al 3p": {"electrons_per_atom": 0.7, "centre_eV": -3.25, "lower_mark_eV": -5.8, "upper_mark_eV": -1.0}, "Si 3p": {"electrons_per_atom": 0.9, "centre_eV": -3.66, "lower_mark_eV": -5.1, "upper_mark_eV": -1.7}, "O 2p": {"electrons_per_atom": 5.2, "centre_eV": -2.08, "lower_mark_eV": -5.2, "upper_mark_eV": -0.2}}, "shares_within_0.3_eV_of_the_valence_band_top_percent": {"O 2p": 97, "Al 3p": 1, "the rest": 2}, "shares_within_0.3_eV_of_the_conduction_band_bottom_percent": {"Ra 6d": 9, "Al 3p": 3, "O 2p": 3, "Si 3p": 1, "the rest": 84}, "shares_of_the_highest_filled_state_percent": {"O 2p": 98, "the rest": 1}, "shares_of_the_lowest_empty_state_percent": {"Ra 6d": 8, "Al 3p": 2, "O 2p": 1, "the rest": 89}}, "ground_state": {"method": "r²SCAN", "program": "our DFT code", "energy_above_hull_meV_per_atom": 0, "magnetic_order": "none"}, "notes_on_the_results": {"notes": ["The rest of the states lies in shells that aren't named, such as most elements' outer s, or in no orbital, as between the atoms. At the conduction-band bottom it is so large that the named shells are a poor description. Most metals' empty p shells aren't projected on, so their neighbours' counts and shares take in part of that weight."]}, "run_times": {"this_property": ["Our DFT code, r²SCAN single point with density of states, 2 runs (13 atoms, 144 k-points, 1,008-point k-mesh for the density of states): 15 to 23 s each on 16 vCPUs (Intel Xeon).", "Of these, the runs added for the analysis of the shells (methods run: r²SCAN) used 6.1 vCPU-minutes.", "Of these, the runs added for the analysis of the band edges (methods run: r²SCAN) used 4.0 vCPU-minutes.", "A calculation may also rest on runs that weren't added for it."]}}